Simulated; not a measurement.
{"formula": "Fr2BrCl7", "space_group": "I4/mmm", "property": "band gap", "method": {"name": "HSE06, without phonons or spin–orbit coupling, but for the values that name the coupling", "program": "dft", "known_error": "In our tests on 150 semiconductors to which it gave 1 to 4 eV, HSE06 missed the measured gap by 0.3 eV on average, and was up to about 1 eV too narrow in ionic ones."}, "notes": ["The change that spin–orbit coupling makes to the gap is from HSE06 made self-consistent with it.", "In our tests on 16 gaps under 4 eV, HSE06 with the coupling was 0.2 eV narrower than measured on average, and it can be 1 eV narrower in an ionic crystal.", "Coordinates of k are in the reciprocal axes of the conventional cell.", "The remaining notes are on the crystal's structure and ground state.", "Nearly all the compounds of Fr from which the hull is built are copies of like elements' compounds, so a missing competing phase is likelier than usual.", "DFT overbinds the Cl₃⁻ ion. In our test of the free ion, Cl⁻ and Cl₂ bind by 1.07 eV in CCSD(T), but by 1.50 in r²SCAN and 1.29 in HSE06. So a crystal that holds it can seem more stable than it is, by about that difference for each ion. In our tests on three salts of Br₃⁻ and I₃⁻, which are measured from the solid halogens, r²SCAN and HSE06 differed by under 0.1 eV, against 0.6 to 0.7 for those of F₃⁻."], "structure": {"cell": {"a": 7.676, "c": 10.927}, "sites": [["Fr", "4d", 0, 0.5, 0.25], ["Br", "2a", 0, 0, 0], ["Cl", "2b", 0, 0, 0.5], ["Cl", "4e", 0, 0, 0.2908], ["Cl", "8h", 0.2208, 0.2208, 0]], "relaxed_in": "r²SCAN+rVV10", "starting_structure": "a guess, made by putting other elements into another crystal's structure, with its cell estimated from like compounds, by learned potentials and a fit to DFT's volumes"}, "values": {"band_gap_eV": 2.9, "gap_type": "direct", "valence_top_at": "zone-boundary point k = (0.5, 0, 0.5)", "conduction_bottom_at": "zone-boundary point k = (0.5, 0, 0.5)", "least_direct_gap_eV": 2.9, "band_gap_with_spin_orbit_eV": 2.84, "least_direct_gap_with_spin_orbit_eV": 2.84}, "ground_state": {"method": "r²SCAN+rVV10", "program": "dft", "energy_above_hull_meV_per_atom": 40, "band_gap_eV": 2.19, "band_gap_with_spin_orbit_eV": 2.14, "magnetic_order": "none"}, "run_times": {"this_property": ["HSE06 single point with band energies, 2 runs (10 atoms): 12 s (16 k-points, bands at 1 k-point) and 15 s (3×3×3 k-mesh, bands at 4 k-points) on 16 vCPUs (Intel Xeon).", "HSE06+SOC single point with band energies (10 atoms, 16 k-points, bands at 1 k-point): 4.0 min on 32 vCPUs (Intel Xeon).", "Together these used 2.2 vCPU-hours."]}}